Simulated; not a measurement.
{"series": "Reactions of WH3Br2 in the gas: exchange at W–Br", "what_changes": "the other molecule", "about": "These values are gathered from the members' own records, and the series may have further members that aren't given here. A pair of members is compared in the methods that have both. The methods disagree on it if two put it in opposite orders, each by more than any stated margin, and it's otherwise too close to tell if one is within that margin. Signs are counted likewise. A percentage is null where the mean size is within the margin. Agreement between methods doesn't show that they're right.", "quantities": [{"quantity": "the reaction's enthalpy at 298 K, in kJ/mol", "methods_and_checks": ["Single points in def2-TZVPD in PySCF, on ωB97X-D3(BJ) structures (or in a few cases ωB97X-V's) that the learned potential OrbMol-v2 proposed, with harmonic thermal terms. Each is one reaction of free molecules in the gas, which was listed by rule, and the pair may react faster in another way. Against measurements on small molecules, ωB97M-V missed three of our five marks. Its reaction enthalpies are off by 7 kJ/mol on average (8%) in 27 cases with no transition metal, which passed, and by 20 (24%) in 14 with one, which missed. Its 16 rates of abstraction are off threefold on average, which passed. Its 12 other rates are off twentyfold, and their changes between like cases by 106%, which missed. The worst are its only two of transition metals: Ti(NMe2)4 with NH3 is ten million times too slow, for no known reason, and Fe(CO)4 with H2, which changes spin, 20,000 times too fast. Its 20 activation energies are off by 7 kJ/mol (42%), which missed. In that order CCSD(T), which lacks that Ti case, is off by 6%, 16%, elevenfold, eightfold and 21%. Four more cases have no calculated rate. Nearly all the rates are of silanes and germanes, and none is of Mo, W, Ru, Rh or Ir, nor of an exchange between centres, a silylation, an addition to an oxo or a transfer of O."], "members": [{"member": "WH3Br2 + AlH3 → WH4Br + AlH2Br", "note": "Its own record has doubts.", "ωB97M-V": -6.9, "PW6B95-D3(BJ)": 0.6, "PBE0-D3(BJ)": -2.8, "r²SCAN-D4": -3.7}, {"member": "WH3Br2 + BH3 → WH4Br + BH2Br", "note": "Its own record has doubts.", "ωB97M-V": 66.4, "PW6B95-D3(BJ)": 71.5, "PBE0-D3(BJ)": 66.8, "r²SCAN-D4": 68.3}, {"member": "WH3Br2 + H2 → WH4Br + HBr", "note": "Its own record has doubts.", "ωB97M-V": 142.0, "PW6B95-D3(BJ)": 152.6, "PBE0-D3(BJ)": 146.8, "r²SCAN-D4": 153.2}, {"member": "WH3Br2 + SiH4 → WH4Br + SiH3Br", "note": "Its own record has doubts.", "ωB97M-V": 70.8, "PW6B95-D3(BJ)": 79.3, "PBE0-D3(BJ)": 74.9, "r²SCAN-D4": 77.6}], "agreement": {"margin": 4.0, "all methods": {"on_each_member's_sign": {"agree": 3, "disagree": 0, "too_close_to_tell": 1}, "on_each_pair's_order": {"agree": 6, "disagree": 0}}, "PW6B95-D3(BJ) against ωB97M-V": {"on_each_member's_sign": {"agree": 3, "disagree": 0, "too_close_to_tell": 1}, "on_each_pair's_order": {"agree": 6, "disagree": 0}, "mean_difference": 7.92, "mean_absolute_difference_as_percent_of_the_mean_size": 11.1, "mean_absolute_difference_in_changes_between_members_as_percent_of_their_mean_size": 3.9}, "PBE0-D3(BJ) against ωB97M-V": {"on_each_member's_sign": {"agree": 3, "disagree": 0, "too_close_to_tell": 1}, "on_each_pair's_order": {"agree": 6, "disagree": 0}, "mean_difference": 3.35, "mean_absolute_difference_as_percent_of_the_mean_size": 4.7, "mean_absolute_difference_in_changes_between_members_as_percent_of_their_mean_size": 2.9}, "r²SCAN-D4 against ωB97M-V": {"on_each_member's_sign": {"agree": 3, "disagree": 0, "too_close_to_tell": 1}, "on_each_pair's_order": {"agree": 6, "disagree": 0}, "mean_difference": 5.77, "mean_absolute_difference_as_percent_of_the_mean_size": 8.1, "mean_absolute_difference_in_changes_between_members_as_percent_of_their_mean_size": 7.0}}}]}